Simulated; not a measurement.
{"formula": "Fr2TlGdF6", "space_group": "Fm-3m", "property": "Bader charges", "method": {"name": "r²SCAN, with Bader's analysis of the density", "program": "our DFT code", "known_error": "In our tests on over 100 crystals, our DFT code's and VASP's mean charges of an element differed by 0.01 e in the median, and by about 0.3 e at most, in perchlorates, where our DFT code's match a calculation with all the electrons."}, "notes": ["A Bader charge is not an oxidation state: in a salt it's usually smaller, and in an alloy it also counts how the atoms share the space.", "Our own script averages the atoms' charges, and gives any maximum of the density on a bond between two like atoms of a non-metal or metalloid to those atoms.", "The values leave out spin–orbit coupling.", "The remaining notes are on the crystal's structure and ground state.", "Nearly all the compounds of Fr from which the hull is built are copies of like elements' compounds, so a missing competing phase is likelier than usual.", "Without spin–orbit coupling, the gap in r²SCAN of a halide of Tl or Pb is typically about 10% too narrow.", "With spin–orbit coupling a gap in r²SCAN is usually too narrow, so it needn't be nearer the real one than the gap without.", "r²SCAN can choose the wrong magnetic order, or give one to a crystal that really has none."], "caution": "The crystal's structure or ground state is in some doubt; see the notes after the results.", "structure": {"cell": {"a": 9.773}, "sites": [["Fr", "8c", 0.25, 0.25, 0.25], ["Tl", "4a", 0, 0, 0], ["Gd", "4b", 0.5, 0.5, 0.5], ["F", "24e", 0.2737, 0, 0]], "relaxed_in": "r²SCAN", "starting_structure": "a guess, made by putting other elements into another crystal's structure, with its cell estimated from like compounds, by learned potentials and a fit to DFT's volumes"}, "values": {"mean_charges_e": {"Fr": 0.93, "Tl": 0.87, "Gd": 2.29, "F": -0.84}, "mean_basin_volumes_Å3": {"Fr": 42.3, "Tl": 27.8, "Gd": 14.4, "F": 17.8}}, "ground_state": {"method": "r²SCAN", "program": "our DFT code", "energy_above_hull_meV_per_atom": 4, "magnetic_order": "ferromagnetic", "kind_of_order_is_decided_in_this_method": false}, "notes_on_the_results": {"notes": ["The remaining notes are on the crystal's structure and ground state.", "The magnetic order is undecided, since the lowest states are too close to rank with confidence.", "The gap depends on the order: in r²SCAN and on the same k-points, another state, with opposed spins and no net moment, has a gap that is 0.07 eV wider."]}, "run_times": {"this_property": ["Our DFT code, r²SCAN single point with Bader charges (10 atoms, 6×6×6 k-mesh, spin-polarised): 86 s on 4 vCPUs (Intel Xeon)."]}}